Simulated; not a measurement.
{"series": "Pairs of Ga on a site of Ge with a defect on a site of Ge in rutile GeO2, at the charge 0", "what_changes": "the partner", "about": "These values are gathered from the members' own records, and the series may have further members that aren't given here. A pair of members is compared in the methods that have both. The methods disagree on it if two put it in opposite orders, each by more than any stated margin, and it's otherwise too close to tell if one is within that margin. Signs are counted likewise. A percentage is null where the mean size is within the margin. Agreement between methods doesn't show that they're right.", "quantities": [{"quantity": "the relaxation volume, in Å³", "methods_and_checks": ["Plane-wave PAW DFT, from supercells' stresses, with each method on its own lattice. Against measurements, and as a share of their mean size, HSE06 missed the volumes of 12 dopants in Si, Ge, GaAs and diamond by 20% on average, the pressure shifts of 16 levels in Si, Ge, GaAs and InP by 19%, and the traceless dipoles of 6 defects in Si and diamond by 26%, with every clear sign right. Most of those levels' shifts are largely the band's own. No other host was checked, and so no oxide or nitride."], "members": [{"member": "Al on a site of Ge", "HSE06": 4.1, "DD-r²SCAN": 4.4, "HSEsol": 3.8}, {"member": "As on a site of Ge", "HSE06": 1.5, "DD-r²SCAN": 1.3, "r²SCAN": 1.5}, {"member": "Ga on a site of Ge", "HSE06": 7.6, "DD-r²SCAN": 7.5, "HSEsol": 6.9}, {"member": "Sb on a site of Ge", "HSE06": 9.0, "DD-r²SCAN": 8.8, "r²SCAN": 9.0}, {"member": "Si on a site of Ge", "HSE06": -0.7, "DD-r²SCAN": -0.4, "HSEsol": -0.9}], "agreement": {"margin": 0.7, "all methods": {"on_each_member's_sign": {"agree": 4, "disagree": 0, "too_close_to_tell": 1}, "on_each_pair's_order": {"agree": 10, "disagree": 0}}, "DD-r²SCAN against HSE06": {"on_each_member's_sign": {"agree": 4, "disagree": 0, "too_close_to_tell": 1}, "on_each_pair's_order": {"agree": 10, "disagree": 0}, "mean_difference": 0.02, "mean_absolute_difference_as_percent_of_the_mean_size": 4.8, "mean_absolute_difference_in_changes_between_members_as_percent_of_their_mean_size": 5.9}, "HSEsol against HSE06": {"on_each_member's_sign": {"agree": 2, "disagree": 0, "too_close_to_tell": 1}, "on_each_pair's_order": {"agree": 3, "disagree": 0}, "mean_difference": -0.4, "mean_absolute_difference_as_percent_of_the_mean_size": 9.7, "mean_absolute_difference_in_changes_between_members_as_percent_of_their_mean_size": 6.0}, "r²SCAN against HSE06": {"on_each_member's_sign": {"agree": 2, "disagree": 0}, "on_each_pair's_order": {"agree": 1, "disagree": 0}, "mean_difference": 0.0, "mean_absolute_difference_as_percent_of_the_mean_size": 0.0, "mean_absolute_difference_in_changes_between_members_as_percent_of_their_mean_size": 0.0}}}]}